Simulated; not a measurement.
{"formula": "TiNF", "space_group": "P4/nmm", "property": "band gap", "method": {"name": "HSE06, without phonons or spin–orbit coupling, but for the values that name the coupling", "program": "our DFT code", "known_error": "We have no test on such crystals, and in our tests on other compounds of early transition metals HSE06 was usually wider than the measured gap, mostly an edge of absorption, by 0.4 to 1.0 eV."}, "notes": ["HSE06's band edges were sought on its k-mesh, at points where the ground state's bands lie at or near their edges, and where its own levels pointed to a narrower gap. So a place that symmetry doesn't fix is usually taken from those bands, and is only rough.", "Coordinates of k are in the reciprocal axes of the conventional cell."], "caution": "The crystal's structure or ground state is in some doubt; see the notes after the results.", "structure": {"origin_choice": 2, "cell": {"a": 3.772, "c": 4.925}, "sites": [["Ti", "2c", 0.25, 0.25, 0.1364], ["N", "2a", 0.75, 0.25, 0], ["F", "2c", 0.25, 0.25, 0.4988]], "relaxed_in": "r²SCAN", "starting_structure": "a guess, made by putting other elements into another crystal's structure, and relaxing or resizing it with learned potentials"}, "values": {"band_gap_eV": 1.52, "gap_type": "indirect", "valence_top_at": "near k = (0.22, 0.22, 0)", "conduction_bottom_at": "Γ", "least_direct_gap_eV": 2.24, "least_direct_gap_at": "Z", "band_gap_with_spin_orbit_eV": 1.52}, "ground_state": {"method": "r²SCAN", "program": "our DFT code", "energy_above_hull_meV_per_atom": 31, "band_gap_eV": 0.8, "magnetic_order": "none"}, "notes_on_the_results": {"notes": ["Spin–orbit coupling doesn't change the gap in r²SCAN on this structure, and so is taken not to change HSE06's.", "The remaining notes are on the crystal's structure and ground state.", "The crystal's relaxation began in space group P2_1/c with 12 atoms in the primitive cell, and ended within 0.03 Å of the higher symmetry of space group P4/nmm.", "Only estimates put some other structures of this formula higher, so one may still be lower. They rest partly on a stored DFT result in VASP's r²SCAN, shifted by a fit to the scale of our DFT code's r²SCAN, and partly on a structure that a learned potential relaxed, and DFT didn't."]}, "run_times": {"this_property": ["Our DFT code, HSE06 single point with band energies (6 atoms, 216 k-points, bands at 2 k-points): 11 s on 16 vCPUs (AMD EPYC).", "Our DFT code, r²SCAN+SOC single point with band energies (6 atoms, 200 k-points, with a search for the band edges over many further k-points): 7 s on 16 vCPUs (AMD EPYC).", "Together these used 4.8 vCPU-minutes.", "Of these, the runs added for a study of the band edges with spin–orbit coupling (methods run: r²SCAN+SOC) used 1.9 vCPU-minutes.", "A calculation may also rest on runs that weren't added for it."]}}